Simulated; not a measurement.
{"formula": "La2Zr3Si4", "space_group": "P2_1/c", "property": "orbital make-up of the electronic states", "method": {"name": "r²SCAN, with Löwdin's projections of the states", "program": "our DFT code", "known_error": "In our tests on 61 crystals, our DFT code and VASP agreed within 0.05 eV on a centre and 1 point on a share nine times in ten, but another choice of orbitals often changes a share by 10 to 60% of itself, and typically moves a centre by 0.1 eV, or by 0.3 for an early metal's d and 0.7 for a metal's p."}, "notes": ["Our DFT code projects the states on free atoms' orbitals, made orthogonal by Löwdin's method, and our own script averages over energy, so counts and shares are approximate.", "A shell's centre is the mean energy of the middle 80% of its filled states, over all its element's atoms, and its marks are the means around their 10% and 90% points. Its count includes its share of the bonds, so a formally empty shell has one too.", "Energies are from the Fermi level, and states are counted down to −12 eV, or −17 for La 5d, Zr 4d and Si 3p. A shell may have gaps between its marks, so its centre is a mean and needn't be a level. Weight in a distant band can pull a mark far out, and the centre too.", "Densities of states are of both spins, and are converged to about 5%, except beside narrow peaks and in dips. Those at the Fermi level are averaged over about 0.1 eV, so beside a steep edge they take in its tail.", "The rest of the states lies in shells that aren't named, such as most elements' outer s, or in no orbital, as between the atoms. Most metals' empty p shells aren't projected on, so their neighbours' counts and shares take in part of that weight.", "The d shell of La is wide enough to take in part of the neighbours' states, so its weight in the filled states and at the Fermi level can be too high.", "The f shell of La is empty in the free atom, so its count is mixed in from other states, and its weight in the filled states and at the Fermi level depends much on the projection."], "caution": "The crystal's structure or ground state is in some doubt; see the notes after the results.", "values": {"filled_shells": {"La 5d": {"electrons_per_atom": 2.4, "centre_eV": -2.12, "lower_mark_eV": -6.9, "upper_mark_eV": -0.3}, "La 4f": {"electrons_per_atom": 0.2, "centre_eV": -1.53, "lower_mark_eV": -4.7, "upper_mark_eV": -0.2}, "Zr 4d": {"electrons_per_atom": 3.1, "centre_eV": -1.64, "lower_mark_eV": -5.4, "upper_mark_eV": -0.2}, "Si 3p": {"electrons_per_atom": 3.0, "centre_eV": -2.38, "lower_mark_eV": -5.4, "upper_mark_eV": -1.0}}, "states_at_the_fermi_level_per_eV_per_atom": 0.67, "mean_states_per_eV_per_atom_in_ranges_from_the_fermi_level": {"−1.5 to 0 eV": 0.71, "−0.3 to 0 eV": 0.83, "0 to 0.3 eV": 0.61, "0 to 1.5 eV": 0.5}, "shares_at_the_fermi_level_percent": {"Zr 4d": 57, "La 5d": 25, "Si 3p": 9, "La 4f": 3, "the rest": 6}, "states_at_the_fermi_level_per_eV_per_atom_of_its_element": {"La 5d": 0.75, "La 4f": 0.077, "Zr 4d": 1.15, "Si 3p": 0.14}}, "structure": {"cell": {"a": 7.506, "b": 7.521, "c": 7.305, "beta": 108.26}, "sites": [["La", "4e", 0.3122, 0.1677, 0.4282], ["Zr", "2a", 0, 0, 0], ["Zr", "4e", 0.2426, 0.6762, 0.2485], ["Si", "4e", 0.0034, 0.1228, 0.6288], ["Si", "4e", 0.4143, 0.5375, 0.6206]], "relaxed_in": "r²SCAN", "starting_structure": "a guess, made by putting other elements into a known structure and scaling its cell"}, "ground_state": {"method": "r²SCAN", "program": "our DFT code", "energy_above_hull_meV_per_atom": 21, "magnetic_order": "ferromagnetic", "kind_of_order_is_decided_in_this_method": false}, "notes_on_the_results": {"notes": ["Within 1.5 eV of the Fermi level the density of states, per eV and atom and averaged over about 0.1 eV, is highest (0.94) at −0.30 eV. It stays above half of that from −0.83 to +0.58 eV. Within 1.5 eV of the Fermi level it is lowest (0.23) at +0.85 eV.", "The remaining notes are on the crystal's structure and ground state.", "The magnetic order is undecided, since the lowest states are too close to rank with confidence. DFT often gives a metal weak moments that the real one lacks, so this one's may not be real."]}, "run_times": {"this_property": ["Our DFT code, r²SCAN single point with density of states (18 atoms, 5×5×5 k-mesh, 810-point k-mesh for the density of states, spin-polarised): 2.7 min on 16 vCPUs (AMD EPYC)."]}}